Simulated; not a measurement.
{"subject": "Diffusion of Ge along the Σ11 (113)[1-10] symmetric tilt boundary of Cu (fcc)", "series": ["Solutes and the host's own atoms diffusing along the Σ11 (113)[1-10] symmetric tilt boundary of Cu (fcc), in which the moving element changes", "Diffusion of Ge along grain boundaries of Cu (fcc), in which the boundary changes", "Diffusion of Ge along the Σ11 (113)[1-10] symmetric tilt boundary of metals, in which the host changes"], "method": "Plane-wave PAW r²SCAN, at a cutoff of 450 eV, with no spin–orbit coupling, zero-point energy, tunnelling or entropy. The periodic cell has 176 sites and one defect, 9.8 Å from its images. Its size is fixed, as are the atoms at its second boundary, 12.0 Å away. The perfect crystal's cell has 108 sites, and meshes that are about as dense. A learned potential proposed the defect's forms and the hops between them, some of several atoms at once, within about 4.5 Å of the boundary. An optimiser of ours then relaxed on r²SCAN's forces the forms that might be lowest, and the forms and saddles of the lowest routes, aiming at 0.03 eV/Å, on 4 k-points and with a Gaussian smearing of 0.25 eV. Those runs had no spin. It passed by those of the host's hops that the potential, corrected by the case's DFT results, put about 0.3 eV or more under their route's top. Hops in which atoms pass from site to site in a ring round the cell were left out. Each relaxed hop was traced from end to end, in steps that move no atom by more than about 1 Å, so a short one may have no points but its ends and its top. No frequencies were calculated. Each energy is a single point on 30 k-points, with a search for lower electronic states, extrapolated from a smearing of 0.15 eV. There the program solves a few k-points and interpolates to the rest, and the search's trials take a coarser mesh. The other methods are such single points on r²SCAN's deciding structures, on 30 k-points, scaled to their own volume of Cu: PBEsol (360 eV, lengths × 0.9964) and RPBE (360 eV, lengths × 1.0269). Lengths, charges and moments are r²SCAN's. A route is a chain of hops that carries Ge on without end, at least partly along the named direction, and its migration barrier is its highest point over that defect's lowest form. A guest and its vacancy or extra atom travel together, within about half the cell's width, so routes on which they part are left out. Each activation energy counts from the lowest state in its own cell, so where the boundary binds the mover it can have a higher one than the crystal and still carry more. An activation energy adds the cost of forming that defect from the lowest state of Ge in the same cell, with the host's atoms taken from or given to the perfect crystal.", "known_errors": "In random cases without a gap, a second search, twice as hard and on another potential, changed the easiest direction's value by 0.03 eV on average (2% of the mean value), and by over 0.1 eV in 4 of 32, and the other direction's by 0.02 eV on average (1% of the mean value), and by over 0.1 eV in 3 of 32. In tests, mostly of metals' grain boundaries, a new search in a cell of about twice the area changed the easiest direction's value by 0.15 eV on average (8% of the mean value), and by over 0.1 eV in 7 of 12, and the other direction's by 0.13 eV on average (6% of the mean value), and by over 0.1 eV in 3 of 11. One ordered boundary or interface at 0 K isn't a real one, which is more disordered and has many routes.", "lab_check": "This sort missed its lab check, of activation energies in metals. Differences between guests in one metal were off by 0.41 eV, or 148% of their measured size. Differences between metals' self-diffusion were off by 0.50 eV, or 54% of their measured size. Most guests' measurements are of the triple product, which includes segregation, and were compared with the route's top over the guest in the perfect crystal. The median of three of our higher-energy boundaries stood for a polycrystal. Each was taken in its easiest direction, though a real polycrystal needs the harder ones too.", "clean_boundary": {"method": "r²SCAN", "crystal": "fcc", "sigma": 11, "disorientation_deg": 50.48, "energy_J_m2": 0.348, "excess_volume_A": 0.14, "work_of_separation_J_m2": 3.36, "roomiest_hole_radius_A": 1.92, "roomiest_hole_radius_in_the_bulk_A": 1.79, "repeat_in_coincidence_cells": 1, "found_by": "A search of 2,376 trials on interatomic potentials, ranked by the learned PET-MAD, varied the grains' slide, the boundary's number of atoms and its repeat, at the crystal's composition. r²SCAN relaxed the lowest candidates, and this is the lowest of those that ended soundly, or the simplest that ties with it."}, "in_the_perfect_crystal": [{"defect": "Ge on a site", "searched": {"PET-MAD": {"starts": 5, "forms": 1}, "r²SCAN": {"forms": 1}}, "forms": [{"form": "A", "Ge": {"neighbours_A": {"Cu": [2.55, 2.55, 2.55, 2.55, 2.55, 2.55, 2.55, 2.55, 2.55, 2.55, 2.55, 2.55]}, "next_atom_beyond_those_A": 3.59, "Voronoi_volume_A3": 11.8, "from_the_nearest_Cu_site_A": 0.0, "Bader_charge_e": -0.04}, "over_the_lowest_form_eV": {"r²SCAN": 0.0}}], "lowest_form_over_the_lowest_state_of_Ge_here_eV": {"r²SCAN": 0.0, "PBEsol": 0.0, "RPBE": 0.0}}, {"defect": "Ge in place of Cu, with one Cu vacancy", "searched": {"PET-MAD": {"starts": 20, "forms": 6, "paths": 10}, "r²SCAN": {"forms": 1, "paths": 2, "further_tops_looked_at": 2}}, "forms": [{"form": "A", "Ge": {"neighbours_A": {"Cu": [2.5, 2.5, 2.5, 2.5, 2.54, 2.55, 2.58, 2.58, 2.58, 2.58, 2.6]}, "next_atom_beyond_those_A": 3.52, "Voronoi_volume_A3": 12.6, "from_the_nearest_Cu_site_A": 0.07, "Bader_charge_e": -0.03}, "emptiest_Cu_site_before_it_was_emptied": {"neighbours_A": {"Cu": [2.53, 2.53, 2.53, 2.53, 2.53, 2.53, 2.53, 2.53, 2.53, 2.53, 2.53, 2.53]}, "next_atom_beyond_those_A": 3.58, "Voronoi_volume_A3": 11.4}, "nearest_atom_to_that_site_now_A": 2.46, "Ge_to_that_A": 2.46, "over_the_lowest_form_eV": {"r²SCAN": 0.0}}], "lowest_form_over_the_lowest_state_of_Ge_here_eV": {"r²SCAN": 0.95, "PBEsol": 1.05, "RPBE": 0.84}, "main_hops": [{"hop": 1, "between_forms": ["A", "A"], "atoms_that_move_A": [["Ge", 2.38]], "Ge_at_the_top": {"neighbours_A": {"Cu": [2.33, 2.33, 2.33, 2.33, 2.75, 2.76, 2.76, 2.76]}, "next_atom_beyond_those_A": 3.33, "Voronoi_volume_A3": 14.6, "Bader_charge_e": 0.11}, "top_over_its_two_ends_eV": {"r²SCAN": [0.59, 0.59]}, "top_over_the_lowest_form_eV": {"r²SCAN": 0.59}}, {"hop": 2, "between_forms": ["A", "A"], "atoms_that_move_A": [["Cu", 2.5]], "Cu_at_the_top": {"neighbours_A": {"Cu": [2.32, 2.34, 2.35, 2.71, 2.71, 2.76, 2.76], "Ge": [2.34]}, "next_atom_beyond_those_A": 3.29, "Voronoi_volume_A3": 14.5, "Bader_charge_e": 0.08}, "top_over_its_two_ends_eV": {"r²SCAN": [0.8, 0.8]}, "top_over_the_lowest_form_eV": {"r²SCAN": 0.8}}], "lowest_route_in_any_direction": {"hops_in_a_repeat": 4, "repeat_A": 2.53, "highest_hop": 2, "migration_barrier_eV": {"r²SCAN": 0.8, "PBEsol": 0.82, "RPBE": 0.68}}}, {"defect": "Ge as an interstitial, or on a site beside an interstitial Cu atom", "not_calculated": "The learned potential put this defect's forms, and any routes that it found, over 1 eV above another's."}], "at_the_boundary": [{"defect": "Ge on a site", "searched": {"PET-MAD": {"starts": 21, "forms": 5}, "r²SCAN": {"forms": 3}}, "forms": [{"form": "A", "Ge": {"height_A": 1.2, "neighbours_A": {"Cu": [2.4, 2.51, 2.52, 2.53, 2.53, 2.53, 2.56, 2.56, 2.59, 2.62, 2.63]}, "next_atom_beyond_those_A": 3.5, "Voronoi_volume_A3": 12.1, "from_the_nearest_Cu_site_A": 0.02, "Bader_charge_e": -0.03}, "over_the_lowest_form_eV": {"r²SCAN": 0.0}}], "lowest_form_over_the_lowest_state_of_Ge_here_eV": {"r²SCAN": 0.0, "PBEsol": 0.0, "RPBE": 0.0}}, {"defect": "Ge in place of Cu, with one Cu vacancy", "searched": {"PET-MAD": {"starts": 142, "forms": 113, "paths": 263}, "r²SCAN": {"forms": 12, "paths": 11, "further_tops_looked_at": 14}}, "forms": [{"form": "A", "Ge": {"height_A": 1.19, "neighbours_A": {"Cu": [2.38, 2.47, 2.48, 2.51, 2.56, 2.57, 2.58, 2.58, 2.63, 2.65]}, "next_atom_beyond_those_A": 3.34, "Voronoi_volume_A3": 13.2, "from_the_nearest_Cu_site_A": 0.1, "Bader_charge_e": -0.01}, "emptiest_Cu_site_before_it_was_emptied": {"height_A": 1.19, "neighbours_A": {"Cu": [2.39, 2.49, 2.51, 2.51, 2.51, 2.51, 2.53, 2.53, 2.57, 2.59, 2.59]}, "next_atom_beyond_those_A": 3.48, "Voronoi_volume_A3": 11.8}, "nearest_atom_to_that_site_now_A": 2.24, "Ge_to_that_A": 2.43, "over_the_lowest_form_eV": {"r²SCAN": 0.0}}, {"form": "B", "Ge": {"height_A": 0.02, "neighbours_A": {"Cu": [2.53, 2.53, 2.54, 2.56, 2.57, 2.58, 2.58, 2.59, 2.6, 2.61, 2.61]}, "next_atom_beyond_those_A": 3.61, "Voronoi_volume_A3": 12.9, "from_the_nearest_Cu_site_A": 0.04, "Bader_charge_e": -0.06}, "emptiest_Cu_site_before_it_was_emptied": {"height_A": 1.19, "neighbours_A": {"Cu": [2.39, 2.49, 2.51, 2.51, 2.51, 2.51, 2.53, 2.53, 2.57, 2.59, 2.59]}, "next_atom_beyond_those_A": 3.48, "Voronoi_volume_A3": 11.8}, "nearest_atom_to_that_site_now_A": 2.21, "Ge_to_that_A": 2.56, "over_the_lowest_form_eV": {"r²SCAN": 0.02}}, {"form": "C", "Ge": {"height_A": 0.03, "neighbours_A": {"Cu": [2.51, 2.54, 2.54, 2.54, 2.55, 2.59, 2.6, 2.6, 2.6, 2.62, 2.62]}, "next_atom_beyond_those_A": 3.59, "Voronoi_volume_A3": 13.0, "from_the_nearest_Cu_site_A": 0.04, "Bader_charge_e": -0.07}, "emptiest_Cu_site_before_it_was_emptied": {"height_A": 1.19, "neighbours_A": {"Cu": [2.39, 2.49, 2.51, 2.51, 2.51, 2.51, 2.53, 2.53, 2.57, 2.59, 2.59]}, "next_atom_beyond_those_A": 3.48, "Voronoi_volume_A3": 11.8}, "nearest_atom_to_that_site_now_A": 2.21, "Ge_to_that_A": 2.55, "over_the_lowest_form_eV": {"r²SCAN": 0.05}}, {"form": "D", "Ge": {"height_A": 0.97, "neighbours_A": {"Cu": [2.5, 2.53, 2.53, 2.56, 2.56, 2.58, 2.6, 2.6, 2.68, 2.68]}, "next_atom_beyond_those_A": 3.32, "Voronoi_volume_A3": 14.2, "from_the_nearest_Cu_site_A": 0.23, "Bader_charge_e": 0.0}, "emptiest_Cu_site_before_it_was_emptied": {"height_A": 1.19, "neighbours_A": {"Cu": [2.39, 2.49, 2.51, 2.51, 2.51, 2.51, 2.53, 2.53, 2.57, 2.59, 2.59]}, "next_atom_beyond_those_A": 3.48, "Voronoi_volume_A3": 11.8}, "nearest_atom_to_that_site_now_A": 2.16, "Ge_to_that_A": 2.16, "over_the_lowest_form_eV": {"r²SCAN": 0.07}}, {"form": "E", "Ge": {"height_A": 1.17, "neighbours_A": {"Cu": [2.38, 2.5, 2.51, 2.52, 2.54, 2.55, 2.56, 2.57, 2.59, 2.6, 2.64]}, "next_atom_beyond_those_A": 3.52, "Voronoi_volume_A3": 12.1, "from_the_nearest_Cu_site_A": 0.07, "Bader_charge_e": -0.05}, "emptiest_Cu_site_before_it_was_emptied": {"height_A": 1.19, "neighbours_A": {"Cu": [2.39, 2.49, 2.51, 2.51, 2.51, 2.51, 2.53, 2.53, 2.57, 2.59, 2.59]}, "next_atom_beyond_those_A": 3.48, "Voronoi_volume_A3": 11.8}, "nearest_atom_to_that_site_now_A": 2.21, "Ge_to_that_A": 3.42, "over_the_lowest_form_eV": {"r²SCAN": 0.13}}, {"form": "F", "Ge": {"height_A": 1.2, "neighbours_A": {"Cu": [2.4, 2.51, 2.51, 2.52, 2.54, 2.54, 2.55, 2.56, 2.59, 2.61, 2.63]}, "next_atom_beyond_those_A": 3.5, "Voronoi_volume_A3": 12.1, "from_the_nearest_Cu_site_A": 0.03, "Bader_charge_e": -0.03}, "emptiest_Cu_site_before_it_was_emptied": {"height_A": 1.19, "neighbours_A": {"Cu": [2.39, 2.49, 2.51, 2.51, 2.51, 2.51, 2.53, 2.53, 2.57, 2.59, 2.59]}, "next_atom_beyond_those_A": 3.48, "Voronoi_volume_A3": 11.8}, "nearest_atom_to_that_site_now_A": 2.19, "Ge_to_that_A": 5.01, "over_the_lowest_form_eV": {"r²SCAN": 0.22}}, {"form": "G", "Ge": {"height_A": 1.18, "neighbours_A": {"Cu": [2.38, 2.49, 2.5, 2.54, 2.54, 2.54, 2.55, 2.55, 2.64, 2.65]}, "next_atom_beyond_those_A": 3.48, "Voronoi_volume_A3": 13.3, "from_the_nearest_Cu_site_A": 0.04, "Bader_charge_e": -0.01}, "emptiest_Cu_site_before_it_was_emptied": {"height_A": 0.0, "neighbours_A": {"Cu": [2.53, 2.53, 2.57, 2.57, 2.57, 2.57, 2.57, 2.57, 2.59, 2.59, 2.59, 2.59]}, "next_atom_beyond_those_A": 3.6, "Voronoi_volume_A3": 12.1}, "nearest_atom_to_that_site_now_A": 2.49, "Ge_to_that_A": 2.53, "over_the_lowest_form_eV": {"r²SCAN": 0.31}}], "lowest_form_over_the_lowest_state_of_Ge_here_eV": {"r²SCAN": 0.8, "PBEsol": 0.9, "RPBE": 0.69}, "main_hops": [{"hop": 1, "between_forms": ["A", "A"], "atoms_that_move_A": [["Ge", 2.33]], "Ge_at_the_top": {"height_A": 0.99, "neighbours_A": {"Cu": [2.35, 2.38, 2.39, 2.46, 2.47, 2.73, 2.74, 2.81, 2.83]}, "next_atom_beyond_those_A": 3.36, "Voronoi_volume_A3": 14.4, "Bader_charge_e": 0.04}, "top_over_its_two_ends_eV": {"r²SCAN": [0.21, 0.21]}, "top_over_the_lowest_form_eV": {"r²SCAN": 0.21}}, {"hop": 2, "between_forms": ["A", "E"], "atoms_that_move_A": [["Cu", 2.05]], "Cu_at_the_top": {"height_A": 0.07, "neighbours_A": {"Cu": [2.37, 2.45, 2.53, 2.62, 2.65, 2.89, 2.94], "Ge": [2.78]}, "next_atom_beyond_those_A": 3.04, "Voronoi_volume_A3": 15.3, "Bader_charge_e": 0.15}, "top_over_its_two_ends_eV": {"r²SCAN": [0.38, 0.25]}, "top_over_the_lowest_form_eV": {"r²SCAN": 0.38}}, {"hop": 3, "between_forms": ["D", "E"], "atoms_that_move_A": [["Cu", 2.52]], "Cu_at_the_top": {"height_A": 1.02, "neighbours_A": {"Cu": [2.36, 2.39, 2.4, 2.51, 2.7, 2.74, 2.77, 2.79], "Ge": [2.43]}, "next_atom_beyond_those_A": 3.31, "Voronoi_volume_A3": 14.2, "Bader_charge_e": 0.05}, "top_over_its_two_ends_eV": {"r²SCAN": [0.37, 0.3]}, "top_over_the_lowest_form_eV": {"r²SCAN": 0.43}}, {"hop": 4, "between_forms": ["C", "G"], "atoms_that_move_A": [["Ge", 2.51]], "Ge_at_the_top": {"height_A": 0.61, "neighbours_A": {"Cu": [2.25, 2.36, 2.36]}, "next_atom_beyond_those_A": 2.72, "Voronoi_volume_A3": 15.6, "Bader_charge_e": 0.12}, "top_over_its_two_ends_eV": {"r²SCAN": [0.74, 0.48]}, "top_over_the_lowest_form_eV": {"r²SCAN": 0.79}}, {"hop": 5, "between_forms": ["one that isn't listed", "D"], "atoms_that_move_A": [["Cu", 2.59]], "Cu_at_the_top": {"height_A": 0.72, "neighbours_A": {"Cu": [2.34, 2.34, 2.52, 2.57, 2.59, 2.6], "Ge": [2.34]}, "next_atom_beyond_those_A": 3.14, "Voronoi_volume_A3": 14.7, "Bader_charge_e": 0.06}, "top_over_the_lowest_form_eV": {"r²SCAN": 0.81}}, {"hop": 6, "between_forms": ["F", "G"], "atoms_that_move_A": [["Cu", 2.57]], "Cu_at_the_top": {"height_A": 0.68, "neighbours_A": {"Cu": [2.34, 2.34, 2.35, 2.5, 2.51, 2.59, 2.63]}, "next_atom_beyond_those_A": 3.11, "Voronoi_volume_A3": 14.6, "Bader_charge_e": 0.06}, "top_over_its_two_ends_eV": {"r²SCAN": [0.67, 0.57]}, "top_over_the_lowest_form_eV": {"r²SCAN": 0.88}}], "lowest_route_along_[1-10]": {"hops_in_a_repeat": 5, "repeat_A": {"[1-10]": 2.53, "[33-2]": 0.0}, "highest_hop": 3, "migration_barrier_eV": {"r²SCAN": 0.43, "PBEsol": 0.43, "RPBE": 0.37}}, "lowest_route_along_[33-2]": {"hops_in_a_repeat": 11, "repeat_A": {"[1-10]": 1.26, "[33-2]": 4.19}, "highest_hop": 6, "migration_barrier_eV": {"r²SCAN": 0.88, "PBEsol": 0.9, "RPBE": 0.76}}}, {"defect": "Ge as an interstitial, or on a site beside an interstitial Cu atom", "not_calculated": "The learned potential put this defect's forms, and any routes that it found, over 1 eV above another's."}], "result": {"in the perfect crystal": {"carried_in_r²SCAN_by": "Ge in place of Cu, with one Cu vacancy", "activation_energy_eV": {"r²SCAN": 1.75, "PBEsol": 1.88, "RPBE": 1.52}}, "along [1-10]": {"carried_in_r²SCAN_by": "Ge in place of Cu, with one Cu vacancy", "activation_energy_eV": {"r²SCAN": 1.24, "PBEsol": 1.33, "RPBE": 1.06}}, "along [33-2]": {"carried_in_r²SCAN_by": "Ge in place of Cu, with one Cu vacancy", "activation_energy_eV": {"r²SCAN": 1.68, "PBEsol": 1.8, "RPBE": 1.45}}, "segregation_energy_eV_negative_if_bound": {"r²SCAN": -0.14, "PBEsol": -0.15, "RPBE": -0.11}, "easiest_top_over_the_lowest_state_in_the_perfect_crystal_eV": {"r²SCAN": 1.09, "PBEsol": 1.18, "RPBE": 0.95}, "easiest_direction_less_the_perfect_crystal_eV": {"r²SCAN": -0.51, "PBEsol": -0.55, "RPBE": -0.45}, "agreement": "The methods agree on the sign. In r²SCAN, PBEsol and RPBE the activation energy is lower along the boundary. They span 0.10 eV, or 18% of the largest.", "with_the_segregation_energy_counted": {"about": "That difference plus the segregation energy is the change in the activation energy of the flux of Ge, while it's dilute and in equilibrium with the perfect crystal. A strongly bound one soon fills its sites, and then gains less.", "easiest_direction_less_the_perfect_crystal_eV": {"r²SCAN": -0.66, "PBEsol": -0.7, "RPBE": -0.57}, "agreement": "The methods agree on the sign. In r²SCAN, PBEsol and RPBE that flux has a lower activation energy along the boundary. They span 0.13 eV, or 19% of the largest."}, "log10_rates": {"about": "The common logarithm of (kT/h) exp(−E/kT), per second, with that activation energy as E. The prefactor is assumed, and entropies and correlation are left out, so it may be off by a few powers of ten.", "at_100_C": {"easiest direction": {"r²SCAN": -3.9, "PBEsol": -5.1, "RPBE": -1.4, "spread": 3.7}, "perfect crystal": {"r²SCAN": -10.7, "PBEsol": -12.5, "RPBE": -7.6, "spread": 4.9}}, "at_400_C": {"easiest direction": {"r²SCAN": 3.9, "PBEsol": 3.2, "RPBE": 5.2, "spread": 2.0}, "perfect crystal": {"r²SCAN": 0.0, "PBEsol": -0.9, "RPBE": 1.8, "spread": 2.7}}}}, "structures": {"of": "Ge in place of Cu, with one Cu vacancy, at the boundary, relaxed in r²SCAN", "cell_A": [[5.0567, -8.3857, 0.0], [5.0567, 8.3857, 0.0], [0.0, 0.0, 24.0057]], "boundary_at_z_A": 12.0, "symbols": "Cu Cu Cu Cu Cu Cu Cu Cu Cu Cu Cu Cu Cu Cu Cu Cu Cu Cu Cu Cu Cu Cu Cu Cu Cu Cu Cu Cu Cu Cu Cu Cu Cu Cu Cu Cu Cu Cu Cu Cu Cu Cu Cu Cu Cu Cu Cu Cu Cu Cu Cu Cu Cu Cu Cu Cu Cu Cu Cu Cu Cu Cu Cu Cu Cu Cu Cu Cu Cu Cu Cu Cu Cu Cu Cu Cu Cu Cu Cu Cu Cu Cu Cu Cu Cu Cu Cu Cu Cu Cu Cu Cu Cu Cu Cu Cu Cu Cu Cu Cu Cu Cu Cu Cu Cu Cu Cu Cu Cu Cu Cu Cu Cu Cu Cu Cu Cu Cu Cu Cu Cu Cu Cu Cu Cu Cu Cu Cu Cu Cu Cu Cu Cu Cu Cu Cu Cu Cu Cu Cu Cu Cu Cu Cu Cu Cu Cu Cu Cu Cu Cu Cu Cu Cu Cu Cu Cu Cu Cu Cu Cu Cu Cu Cu Cu Cu Cu Cu Cu Cu Cu Cu Cu Cu Ge", "lowest_form_A": [[3.16, 2.12, 0.0], [1.9, 0.2, 1.2], [1.9, 0.2, 22.81], [5.69, 2.12, 0.0], [4.42, 0.2, 1.2], [4.42, 0.2, 22.81], [6.95, 6.31, 0.0], [5.69, 4.39, 1.2], [5.69, 4.39, 22.81], [6.95, -2.08, 0.0], [5.69, -4.0, 1.2], [5.69, -4.0, 22.81], [8.22, 2.12, 0.0], [6.95, 0.2, 1.2], [6.95, 0.2, 22.81], [9.48, 6.31, 0.0], [8.22, 4.39, 1.2], [8.22, 4.39, 22.81], [9.48, -2.08, 0.0], [8.22, -4.0, 1.2], [8.22, -4.0, 22.81], [10.75, 2.12, 0.0], [9.48, 0.2, 1.2], [9.48, 0.2, 22.81], [1.9, 2.47, 2.21], [0.63, 0.57, 3.33], [3.17, 2.85, 4.38], [1.91, 0.95, 5.47], [1.9, 3.23, 6.54], [0.64, 1.33, 7.63], [3.2, 3.62, 8.69], [1.92, 1.7, 9.79], [0.63, 2.04, 12.01], [1.92, 3.97, 13.19], [1.92, 1.7, 14.22], [3.2, 3.62, 15.29], [0.65, 1.33, 16.38], [1.92, 3.23, 17.47], [1.91, 0.95, 18.53], [3.17, 2.85, 19.63], [0.64, 0.57, 20.68], [1.9, 2.47, 21.8], [4.43, 2.47, 2.2], [3.16, 0.57, 3.33], [5.69, 2.85, 4.38], [4.43, 0.95, 5.48], [4.43, 3.24, 6.54], [3.18, 1.34, 7.64], [5.68, 3.63, 8.71], [4.46, 1.74, 9.83], [3.19, 2.03, 12.01], [4.48, 4.0, 13.04], [4.45, 1.73, 14.18], [5.7, 3.62, 15.3], [3.18, 1.34, 16.37], [4.44, 3.24, 17.46], [4.44, 0.95, 18.53], [5.69, 2.85, 19.63], [3.16, 0.57, 20.68], [4.43, 2.47, 21.8], [5.69, 6.66, 2.2], [4.43, 4.76, 3.32], [6.96, 7.04, 4.37], [5.7, 5.14, 5.47], [5.7, 7.43, 6.52], [4.44, 5.52, 7.63], [6.97, 7.8, 8.67], [5.69, 5.89, 9.81], [5.71, 8.17, 10.8], [4.46, 6.3, 12.0], [5.72, 8.18, 13.2], [5.7, 5.89, 14.19], [6.97, 7.8, 15.33], [4.44, 5.53, 16.38], [5.7, 7.42, 17.48], [5.7, 5.14, 18.54], [6.96, 7.04, 19.63], [4.43, 4.76, 20.68], [5.69, 6.66, 21.8], [5.69, -1.72, 2.2], [4.43, -3.62, 3.33], [6.96, -1.34, 4.38], [5.69, -3.24, 5.48], [5.7, -0.95, 6.54], [4.43, -2.86, 7.64], [6.96, -0.57, 8.68], [5.69, -2.47, 9.8], [5.7, -0.2, 10.81], [4.44, -2.11, 12.02], [5.71, -0.21, 13.2], [5.71, -2.48, 14.21], [6.98, -0.58, 15.33], [4.44, -2.86, 16.38], [5.7, -0.96, 17.47], [5.7, -3.25, 18.53], [6.96, -1.34, 19.63], [4.43, -3.63, 20.68], [5.69, -1.72, 21.8], [6.95, 2.47, 2.21], [5.69, 0.57, 3.33], [8.22, 2.85, 4.38], [6.96, 0.95, 5.48], [6.96, 3.24, 6.54], [5.7, 1.35, 7.64], [8.21, 3.62, 8.69], [6.96, 1.72, 9.8], [6.91, 3.98, 10.82], [5.72, 2.04, 12.0], [6.98, 3.98, 13.2], [6.98, 1.71, 14.21], [8.23, 3.61, 15.34], [5.7, 1.34, 16.36], [6.96, 3.23, 17.47], [6.96, 0.95, 18.53], [8.22, 2.85, 19.63], [5.69, 0.57, 20.68], [6.95, 2.47, 21.8], [8.22, 6.66, 2.2], [6.96, 4.76, 3.33], [9.49, 7.04, 4.38], [8.22, 5.14, 5.48], [8.22, 7.43, 6.53], [6.96, 5.52, 7.63], [9.49, 7.81, 8.68], [8.22, 5.9, 9.81], [8.24, 8.18, 10.81], [6.97, 6.24, 12.0], [8.24, 8.18, 13.2], [8.24, 5.9, 14.21], [9.5, 7.81, 15.33], [6.96, 5.52, 16.37], [8.23, 7.42, 17.47], [8.23, 5.14, 18.53], [9.49, 7.04, 19.63], [6.96, 4.76, 20.68], [8.22, 6.66, 21.8], [8.22, -1.72, 2.2], [6.95, -3.62, 3.33], [9.48, -1.34, 4.37], [8.22, -3.24, 5.47], [8.23, -0.95, 6.53], [6.97, -2.85, 7.62], [9.49, -0.59, 8.68], [8.26, -2.49, 9.8], [8.23, -0.21, 10.8], [6.98, -2.11, 12.01], [8.24, -0.2, 13.2], [8.25, -2.5, 14.19], [9.5, -0.58, 15.33], [6.98, -2.86, 16.37], [8.23, -0.96, 17.48], [8.23, -3.24, 18.53], [9.49, -1.34, 19.63], [6.96, -3.63, 20.68], [8.22, -1.72, 21.8], [9.48, 2.47, 2.2], [8.22, 0.57, 3.33], [10.75, 2.85, 4.38], [9.49, 0.95, 5.47], [9.49, 3.24, 6.54], [8.23, 1.33, 7.63], [10.74, 3.61, 8.68], [9.49, 1.7, 9.8], [9.48, 3.98, 10.82], [8.23, 2.07, 12.0], [9.49, 3.98, 13.22], [9.5, 1.71, 14.21], [10.77, 3.61, 15.33], [8.24, 1.33, 16.38], [9.5, 3.23, 17.47], [9.49, 0.95, 18.53], [10.76, 2.85, 19.63], [8.22, 0.57, 20.68], [9.48, 2.47, 21.8], [1.99, 3.98, 10.81]], "top_of_the_easiest_route_A": [[3.16, 2.12, 0.0], [1.9, 0.2, 1.2], [1.9, 0.2, 22.81], [5.69, 2.12, 0.0], [4.42, 0.2, 1.2], [4.42, 0.2, 22.81], [6.95, 6.31, 0.0], [5.69, 4.39, 1.2], [5.69, 4.39, 22.81], [6.95, -2.08, 0.0], [5.69, -4.0, 1.2], [5.69, -4.0, 22.81], [8.22, 2.12, 0.0], [6.95, 0.2, 1.2], [6.95, 0.2, 22.81], [9.48, 6.31, 0.0], [8.22, 4.39, 1.2], [8.22, 4.39, 22.81], [9.48, -2.08, 0.0], [8.22, -4.0, 1.2], [8.22, -4.0, 22.81], [10.75, 2.12, 0.0], [9.48, 0.2, 1.2], [9.48, 0.2, 22.81], [1.9, 2.47, 2.21], [0.64, 0.56, 3.33], [3.17, 2.84, 4.38], [1.91, 0.93, 5.47], [1.92, 3.22, 6.54], [0.64, 1.3, 7.62], [3.19, 3.58, 8.72], [1.91, 1.65, 9.78], [0.64, 2.03, 12.01], [1.94, 1.8, 14.16], [3.18, 3.66, 15.38], [0.66, 1.36, 16.36], [1.9, 3.25, 17.49], [1.91, 0.97, 18.53], [3.17, 2.86, 19.64], [0.64, 0.58, 20.68], [1.9, 2.47, 21.8], [4.43, 2.47, 2.2], [3.17, 0.56, 3.33], [5.7, 2.84, 4.38], [4.44, 0.94, 5.48], [4.44, 3.22, 6.55], [3.18, 1.31, 7.63], [5.7, 3.59, 8.71], [4.47, 1.66, 9.79], [4.5, 3.94, 10.94], [3.2, 1.87, 11.93], [3.1, 4.0, 13.02], [4.43, 1.82, 14.14], [5.68, 3.64, 15.31], [3.18, 1.36, 16.36], [4.44, 3.25, 17.49], [4.43, 0.97, 18.53], [5.7, 2.86, 19.64], [3.16, 0.58, 20.68], [4.43, 2.47, 21.8], [5.69, 6.66, 2.2], [4.43, 4.75, 3.33], [6.96, 7.03, 4.37], [5.7, 5.13, 5.47], [5.7, 7.41, 6.53], [4.44, 5.5, 7.64], [6.97, 7.77, 8.67], [5.71, 5.86, 9.83], [5.71, 8.14, 10.82], [4.44, 6.23, 12.07], [5.72, 8.18, 13.21], [5.68, 5.9, 14.22], [6.97, 7.83, 15.33], [4.45, 5.55, 16.41], [5.71, 7.45, 17.48], [5.7, 5.16, 18.54], [6.96, 7.05, 19.63], [4.43, 4.77, 20.68], [5.69, 6.67, 21.8], [5.69, -1.72, 2.2], [4.43, -3.63, 3.33], [6.96, -1.35, 4.38], [5.71, -3.26, 5.48], [5.71, -0.98, 6.53], [4.45, -2.88, 7.63], [6.98, -0.61, 8.69], [5.71, -2.5, 9.82], [5.72, -0.24, 10.82], [4.44, -2.13, 12.02], [5.7, -0.2, 13.22], [5.72, -2.49, 14.22], [6.96, -0.54, 15.36], [4.44, -2.85, 16.37], [5.69, -0.94, 17.48], [5.69, -3.23, 18.54], [6.96, -1.33, 19.64], [4.42, -3.62, 20.68], [5.69, -1.72, 21.8], [6.96, 2.47, 2.2], [5.7, 0.56, 3.33], [8.22, 2.84, 4.38], [6.97, 0.94, 5.47], [6.96, 3.22, 6.54], [5.71, 1.31, 7.63], [8.24, 3.58, 8.67], [6.98, 1.68, 9.8], [7.0, 3.96, 10.82], [5.74, 2.02, 12.0], [6.89, 3.98, 13.2], [6.96, 1.72, 14.22], [8.22, 3.63, 15.31], [5.69, 1.37, 16.36], [6.96, 3.25, 17.47], [6.96, 0.96, 18.53], [8.22, 2.86, 19.62], [5.69, 0.57, 20.68], [6.96, 2.47, 21.8], [8.22, 6.66, 2.2], [6.96, 4.75, 3.33], [9.49, 7.03, 4.38], [8.23, 5.13, 5.48], [8.23, 7.41, 6.53], [6.97, 5.5, 7.63], [9.51, 7.77, 8.67], [8.24, 5.86, 9.79], [8.24, 8.09, 10.79], [6.97, 6.23, 12.02], [8.23, 8.17, 13.21], [8.22, 5.9, 14.21], [9.49, 7.83, 15.32], [6.96, 5.54, 16.38], [8.23, 7.44, 17.47], [8.23, 5.16, 18.53], [9.48, 7.05, 19.63], [6.96, 4.77, 20.68], [8.22, 6.67, 21.8], [8.22, -1.72, 2.2], [6.96, -3.63, 3.33], [9.49, -1.35, 4.37], [8.23, -3.26, 5.48], [8.24, -0.97, 6.53], [6.98, -2.88, 7.63], [9.5, -0.61, 8.69], [8.26, -2.52, 9.83], [8.24, -0.24, 10.83], [6.99, -2.15, 12.06], [8.24, -0.19, 13.22], [8.24, -2.4, 14.3], [9.51, -0.54, 15.36], [6.96, -2.84, 16.4], [8.23, -0.94, 17.49], [8.22, -3.23, 18.55], [9.49, -1.33, 19.64], [6.95, -3.62, 20.68], [8.22, -1.72, 21.8], [9.48, 2.47, 2.2], [8.22, 0.56, 3.33], [10.76, 2.84, 4.38], [9.49, 0.93, 5.47], [9.5, 3.21, 6.53], [8.24, 1.31, 7.63], [10.77, 3.59, 8.68], [9.49, 1.67, 9.8], [9.49, 3.96, 10.82], [8.24, 2.06, 12.02], [9.5, 3.99, 13.21], [9.52, 1.72, 14.21], [10.79, 3.64, 15.29], [8.23, 1.36, 16.38], [9.49, 3.25, 17.46], [9.49, 0.97, 18.53], [10.75, 2.86, 19.63], [8.22, 0.58, 20.67], [9.48, 2.47, 21.8], [1.89, 3.94, 10.92]]}, "run_times": ["search for forms and paths on the learned potential PET-MAD, 14 runs (107 to 176 atoms): 2 to 4,764 s each on 8 vCPUs (AMD EPYC, Intel Xeon).", "search for forms and paths on the learned potential PET-MAD, 2 runs (175 to 177 atoms): 1,318 to 2,526 s each on 16 vCPUs (AMD EPYC, Intel Xeon).", "force constants on the learned potential PET-MAD, from which DFT's optimiser starts, 20 runs (175 to 176 atoms): 45 to 112 s each on 8 vCPUs (AMD EPYC, Intel Xeon).", "r²SCAN relaxations of forms, paths and saddles in the DFT code, 22 runs (175 to 176 atoms): 12 to 33 s each on one H100.", "r²SCAN single point, with a search for lower electronic states, in the DFT code, 15 runs (107 to 176 atoms): 33 to 66 s each on one H100.", "PBEsol stresses of the perfect crystal, for its lattice, in the DFT code (1 atoms): 4 s on 16 vCPUs (AMD EPYC).", "PBEsol single point, with a search for lower electronic states, in the DFT code, 6 runs (175 to 176 atoms): 25 to 36 s each on one H100.", "RPBE stresses of the perfect crystal, for its lattice, in the DFT code (1 atoms): 5 s on 16 vCPUs (AMD EPYC).", "RPBE single point, with a search for lower electronic states, in the DFT code, 6 runs (175 to 176 atoms): 27 to 29 s each on one H100.", "r²SCAN relaxations of forms, paths and saddles in the DFT code, 2 runs (175 atoms): 527 to 1,079 s each on 16 vCPUs (AMD EPYC 9755, Intel Xeon 6975P-C).", "r²SCAN single point, with a search for lower electronic states, in the DFT code, 2 runs (108 to 176 atoms): 371 to 789 s each on 16 vCPUs (AMD EPYC).", "PBEsol single point, with a search for lower electronic states, in the DFT code (176 atoms): 521 s on 16 vCPUs (AMD EPYC).", "RPBE single point, with a search for lower electronic states, in the DFT code (176 atoms): 469 s on 16 vCPUs (AMD EPYC).", "r²SCAN relaxations of forms, paths and saddles in the DFT code, 4 runs (107 to 108 atoms): 124 to 272 s each on 8 vCPUs (AMD EPYC).", "r²SCAN single point, with a search for lower electronic states, in the DFT code, 3 runs (107 to 108 atoms): 30 to 36 s each on one H200.", "PBEsol single point, with a search for lower electronic states, in the DFT code, 4 runs (107 to 108 atoms): 311 to 352 s each on 8 vCPUs (AMD EPYC).", "RPBE single point, with a search for lower electronic states, in the DFT code, 4 runs (107 to 108 atoms): 339 to 381 s each on 8 vCPUs (AMD EPYC)."]}